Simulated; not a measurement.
{"formula": "NbRu2P12", "space_group": "C2/c", "property": "plasma frequency and Fermi velocity", "method": {"name": "r²SCAN", "program": "The DFT code and BoltzTraP2 26.3.1", "known_error": "In our tests on 28 metals, its plasma frequencies missed the measured ones by 13% in the median and were mostly too high, most of all in the magnets Fe and FeSn, at 1.7 and 2.6 times the measured."}, "notes": ["BoltzTraP2 interpolated the bands from 2570 irreducible k-points. The sums over the Fermi surface are at 300 K, without spin–orbit coupling. The plasma frequency is Drude's, unscreened. All electrons are taken to have one mean free path λ, which isn't calculated. Correlations that make electrons heavier are left out."], "values": {"plasma_frequency_eV": 1.57, "rms_fermi_velocity_1e5_m_per_s": 2.58, "resistivity_times_mean_free_path_1e-16_ohm_m2": 56.3, "lowest_plasma_frequency_eV": 1.35, "highest_plasma_frequency_eV": 1.73, "resistivity_times_mean_free_path_along_best_axis_1e-16_ohm_m2": 41.6, "resistivity_times_mean_free_path_along_worst_axis_1e-16_ohm_m2": 80.5}, "structure": {"cell": {"a": 16.417, "b": 5.853, "c": 10.824, "beta": 115.88}, "sites": [["Nb", "4e", 0, 0.1948, 0.25], ["Ru", "8f", 0.1792, 0.3101, 0.0467], ["P", "8f", 0.0275, 0.4571, 0.9236], ["P", "8f", 0.0619, 0.1459, 0.6651], ["P", "8f", 0.1138, 0.0637, 0.5033], ["P", "8f", 0.152, 0.3209, 0.2455], ["P", "8f", 0.1753, 0.3281, 0.8289], ["P", "8f", 0.2275, 0.3108, 0.5755]], "relaxed_in": "r²SCAN", "starting_structure": "a guess, made by putting other elements into another crystal's structure, and relaxing or resizing it with learned potentials"}, "ground_state": {"method": "r²SCAN", "program": "dft", "energy_above_hull_meV_per_atom": 23, "magnetic_order": "none"}, "notes_on_the_results": {"notes": ["The plasma frequency is 1.73 eV at 4° from c, 1.61 along b and 1.35 at 4° from the normal to the bc plane, with a root mean square of 1.57. On their own k-mesh, these sums have 0.22 states per eV and atom at the Fermi level.", "The resistivity times λ is 41.6 × 10⁻¹⁶ Ω m² at 5° from c, 59.5 along b and 80.5 at 5° from the normal to the bc plane, with a harmonic mean of 56.3."]}, "run_times": {"this_property": ["r²SCAN single point with band energies, 11 runs (30 atoms, 108 k-points): from 18 s (bands at 55 k-points) to 1.9 min (bands at 947 k-points) on 16 vCPUs (AMD EPYC), summing to 13 min.", "BoltzTraP2, band interpolation and Boltzmann transport, 5 runs (30 atoms): from 2 s (5 bands, 55 irreducible k-points) to 40 s (5 bands, 2,570 irreducible k-points) on 4 vCPUs (AMD EPYC), summing to 52 s.", "Together these used 3.5 vCPU-hours."]}}